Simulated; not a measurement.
{"series": "OH replaced by F, on α-quartz SiO₂(0001) with 9.7 geminal silanols per nm²", "what_changes": "the coverage", "about": "These values are gathered from the members' own records, and the series may have further members that aren't given here. A pair of members is compared in the methods that have both. The methods disagree on it if two put it in opposite orders, each by more than any stated margin, and it's otherwise too close to tell if one is within that margin. Signs are counted likewise. A percentage is null where the mean size is within the margin. Agreement between methods doesn't show that they're right.", "quantities": [{"quantity": "the mean energy of OH(surface) + HF(g) → F(surface) + H₂O(g), in eV", "methods_and_checks": ["r²SCAN+rVV10, on the lowest structures that a search on learned potentials and DFT's relaxations found. A mean or a change counts from the starting surface. RPBE, rev-vdW-DF2 and HSE06 are single points on the r²SCAN+rVV10 structures and lattice, and of those only rev-vdW-DF2 has dispersion. The cell keeps the untreated lattice, so a modified layer can be strained. Energies have no zero-point, thermal or spin–orbit terms, and none is a barrier. These values haven't been checked against measurements."], "members": [{"member": "0.7 per nm², or 1/7 for each (1×1) cell of the unreconstructed face", "note": "The added atoms lie on the surface, and break none of its back bonds.", "r²SCAN+rVV10": -0.11, "RPBE": -0.2, "rev-vdW-DF2": -0.07, "HSE06": -0.13}, {"member": "3.5 per nm², or 5/7 for each (1×1) cell of the unreconstructed face", "note": "The added atoms lie on the surface, and break none of its back bonds.", "r²SCAN+rVV10": -0.19, "RPBE": -0.28, "rev-vdW-DF2": -0.15, "HSE06": -0.21}, {"member": "6.3 per nm², or 9/7 for each (1×1) cell of the unreconstructed face", "note": "The added atoms lie on the surface, and break none of its back bonds.", "r²SCAN+rVV10": -0.2, "RPBE": -0.3, "rev-vdW-DF2": -0.17, "HSE06": -0.22}, {"member": "9.7 per nm², or 2 for each (1×1) cell of the unreconstructed face", "note": "The added atoms lie on the surface, and break none of its back bonds.", "r²SCAN+rVV10": -0.21, "RPBE": -0.3, "rev-vdW-DF2": -0.17, "HSE06": -0.23}], "agreement": {"margin": 0.03, "all methods": {"on_each_member's_sign": {"agree": 4, "disagree": 0}, "on_each_pair's_order": {"agree": 3, "disagree": 0, "too_close_to_tell": 3}}, "RPBE against r²SCAN+rVV10": {"on_each_member's_sign": {"agree": 4, "disagree": 0}, "on_each_pair's_order": {"agree": 3, "disagree": 0, "too_close_to_tell": 3}, "mean_difference": -0.0925, "mean_absolute_difference_as_percent_of_the_mean_size": 52.1, "mean_absolute_difference_in_changes_between_members_as_percent_of_their_mean_size": 9.7}, "rev-vdW-DF2 against r²SCAN+rVV10": {"on_each_member's_sign": {"agree": 4, "disagree": 0}, "on_each_pair's_order": {"agree": 3, "disagree": 0, "too_close_to_tell": 3}, "mean_difference": 0.0375, "mean_absolute_difference_as_percent_of_the_mean_size": 21.1, "mean_absolute_difference_in_changes_between_members_as_percent_of_their_mean_size": 9.7}, "HSE06 against r²SCAN+rVV10": {"on_each_member's_sign": {"agree": 4, "disagree": 0}, "on_each_pair's_order": {"agree": 3, "disagree": 0, "too_close_to_tell": 3}, "mean_difference": -0.02, "mean_absolute_difference_as_percent_of_the_mean_size": 11.3, "mean_absolute_difference_in_changes_between_members_as_percent_of_their_mean_size": 0.0}}}, {"quantity": "the rise of the vacuum level over the slab's inside, in eV", "methods_and_checks": ["r²SCAN+rVV10, on the lowest structures that a search on learned potentials and DFT's relaxations found. A mean or a change counts from the starting surface. RPBE, rev-vdW-DF2 and HSE06 are single points on the r²SCAN+rVV10 structures and lattice, and of those only rev-vdW-DF2 has dispersion. The cell keeps the untreated lattice, so a modified layer can be strained. Energies have no zero-point, thermal or spin–orbit terms, and none is a barrier. These values haven't been checked against measurements."], "members": [{"member": "0.7 per nm², or 1/7 for each (1×1) cell of the unreconstructed face", "r²SCAN+rVV10": 0.01, "RPBE": 0.01, "rev-vdW-DF2": 0.01, "HSE06": 0.01}, {"member": "3.5 per nm², or 5/7 for each (1×1) cell of the unreconstructed face", "r²SCAN+rVV10": 0.19, "RPBE": 0.19, "rev-vdW-DF2": 0.18, "HSE06": 0.2}, {"member": "6.3 per nm², or 9/7 for each (1×1) cell of the unreconstructed face", "r²SCAN+rVV10": 0.49, "RPBE": 0.47, "rev-vdW-DF2": 0.46, "HSE06": 0.51}, {"member": "9.7 per nm², or 2 for each (1×1) cell of the unreconstructed face", "r²SCAN+rVV10": 0.94, "RPBE": 0.91, "rev-vdW-DF2": 0.91, "HSE06": 0.98}], "agreement": {"margin": 0.03, "all methods": {"on_each_member's_sign": {"agree": 3, "disagree": 0, "too_close_to_tell": 1}, "on_each_pair's_order": {"agree": 6, "disagree": 0}}, "RPBE against r²SCAN+rVV10": {"on_each_member's_sign": {"agree": 3, "disagree": 0, "too_close_to_tell": 1}, "on_each_pair's_order": {"agree": 6, "disagree": 0}, "mean_difference": -0.0125, "mean_absolute_difference_as_percent_of_the_mean_size": 3.1, "mean_absolute_difference_in_changes_between_members_as_percent_of_their_mean_size": 3.6}, "rev-vdW-DF2 against r²SCAN+rVV10": {"on_each_member's_sign": {"agree": 3, "disagree": 0, "too_close_to_tell": 1}, "on_each_pair's_order": {"agree": 6, "disagree": 0}, "mean_difference": -0.0175, "mean_absolute_difference_as_percent_of_the_mean_size": 4.3, "mean_absolute_difference_in_changes_between_members_as_percent_of_their_mean_size": 3.6}, "HSE06 against r²SCAN+rVV10": {"on_each_member's_sign": {"agree": 3, "disagree": 0, "too_close_to_tell": 1}, "on_each_pair's_order": {"agree": 6, "disagree": 0}, "mean_difference": 0.0175, "mean_absolute_difference_as_percent_of_the_mean_size": 4.3, "mean_absolute_difference_in_changes_between_members_as_percent_of_their_mean_size": 4.2}}}, {"quantity": "the energy to take off SiF₄(g), in eV"}]}